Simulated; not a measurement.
{"formula": "Y2Ni3AgGe4", "space_group": "P-4m2", "property": "orbital make-up of the electronic states", "method": {"name": "r²SCAN, with Löwdin's projections of the states", "program": "our DFT code", "known_error": "In our tests on 61 crystals, our DFT code and VASP agreed within 0.05 eV on a centre and 1 point on a share nine times in ten, but another choice of orbitals often changes a share by 10 to 60% of itself, and typically moves a centre by 0.1 eV, or by 0.3 for an early metal's d and 0.7 for a metal's p."}, "notes": ["Our DFT code projects the states on free atoms' orbitals, made orthogonal by Löwdin's method, and our own script averages over energy, so counts and shares are approximate.", "A shell's centre is the mean energy of the middle 80% of its filled states, over all its element's atoms, and its marks are the means around their 10% and 90% points. Its count includes its share of the bonds, so a formally empty shell has one too.", "Energies are from the Fermi level, and states are counted down to −12 eV, or −17 for Y 4d, Ge 4s and Ge 4p. A shell may have gaps between its marks, so its centre is a mean and needn't be a level. Weight in a distant band can pull a mark far out, and the centre too.", "Densities of states are of both spins, and are converged to about 5%, except beside narrow peaks and in dips. Those at the Fermi level are averaged over about 0.1 eV, so beside a steep edge they take in its tail.", "The rest of the states lies in shells that aren't named, such as most elements' outer s, or in no orbital, as between the atoms. Most metals' empty p shells aren't projected on, so their neighbours' counts and shares take in part of that weight.", "The d shell of Y is wide enough to take in part of the neighbours' states, so its weight in the filled states and at the Fermi level can be too high."], "structure": {"cell": {"a": 4.11, "c": 9.842}, "sites": [["Y", "2g", 0, 0.5, 0.2582], ["Ni", "1a", 0, 0, 0], ["Ni", "2g", 0, 0.5, 0.6169], ["Ag", "1b", 0.5, 0.5, 0], ["Ge", "1c", 0.5, 0.5, 0.5], ["Ge", "1d", 0, 0, 0.5], ["Ge", "2g", 0, 0.5, 0.8514]], "relaxed_in": "r²SCAN", "starting_structure": "a guess, made by putting other elements into a known structure and scaling its cell"}, "values": {"filled_shells": {"Y 4d": {"electrons_per_atom": 2.2, "centre_eV": -2.74, "lower_mark_eV": -8.3, "upper_mark_eV": -0.4}, "Ni 3d": {"electrons_per_atom": 8.9, "centre_eV": -2.15, "lower_mark_eV": -3.7, "upper_mark_eV": -0.9}, "Ag 4d": {"electrons_per_atom": 9.7, "centre_eV": -5.72, "lower_mark_eV": -6.4, "upper_mark_eV": -4.0}, "Ge 4s": {"electrons_per_atom": 1.4, "centre_eV": -9.2, "lower_mark_eV": -11.2, "upper_mark_eV": -4.3}, "Ge 4p": {"electrons_per_atom": 3.1, "centre_eV": -3.49, "lower_mark_eV": -6.7, "upper_mark_eV": -0.8}}, "states_at_the_fermi_level_per_eV_per_atom": 0.41, "mean_states_per_eV_per_atom_in_ranges_from_the_fermi_level": {"−1.5 to 0 eV": 0.75, "−0.3 to 0 eV": 0.47, "0 to 0.3 eV": 0.39, "0 to 1.5 eV": 0.33}, "shares_at_the_fermi_level_percent": {"Ni 3d": 37, "Ge 4p": 27, "Y 4d": 24, "Ge 4s": 4, "Ag 4d": 2, "the rest": 6}, "states_at_the_fermi_level_per_eV_per_atom_of_its_element": {"Y 4d": 0.49, "Ni 3d": 0.51, "Ag 4d": 0.088, "Ge 4s": 0.046, "Ge 4p": 0.28}}, "ground_state": {"method": "r²SCAN", "program": "our DFT code", "energy_above_hull_meV_per_atom": 46, "magnetic_order": "none"}, "notes_on_the_results": {"notes": ["Within 1.5 eV of the Fermi level the density of states, per eV and atom and averaged over about 0.1 eV, is highest (1.14) at −1.40 eV. Within 1.5 eV of the Fermi level it is lowest (0.20) at the upper end of that range."]}, "run_times": {"this_property": ["Our DFT code, r²SCAN single point with density of states (10 atoms, 324 k-points, 1,792-point k-mesh for the density of states): 41 s on 16 vCPUs (AMD EPYC)."]}}